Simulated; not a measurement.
{"formula": "Ga6GeTe10", "space_group": "C2", "property": "Bader charges", "method": {"name": "r²SCAN+rVV10, with Bader's analysis of the density", "program": "our DFT code", "known_error": "In our tests on over 100 crystals, our DFT code's and VASP's mean charges of an element differed by 0.01 e in the median, and by about 0.3 e at most, in perchlorates, where our DFT code's match a calculation with all the electrons."}, "notes": ["Sites are numbered by element in the order of the structure's list, and are given only where an element's atoms differ by 0.05 e or more.", "A Bader charge is not an oxidation state: in a salt it's usually smaller, and in an alloy it also counts how the atoms share the space.", "Our own script averages the atoms' charges, and gives any maximum of the density on a bond between two like atoms of a non-metal or metalloid to those atoms.", "The values leave out spin–orbit coupling.", "The remaining notes are on the crystal's structure and ground state.", "Without spin–orbit coupling, a narrow gap in r²SCAN+rVV10 of a compound of Sb, Te, Hg or Tl can be too wide as well as too narrow.", "With spin–orbit coupling a gap in r²SCAN+rVV10 is usually too narrow, so it needn't be nearer the real one than the gap without."], "caution": "The crystal's structure or ground state is in some doubt; see the notes after the results.", "values": {"mean_charges_e": {"Ga": 0.68, "Ge": 0.48, "Te": -0.45}, "charges_of_unlike_sites_e": {"Te1": -0.49, "Te2": -0.45, "Te3": -0.49, "Te4": -0.47, "Te5": -0.43, "Te6": -0.44, "Te7": -0.48, "Te8": -0.46, "Te9": -0.46, "Te10": -0.44, "Te11": -0.42}, "mean_basin_volumes_Å3": {"Ga": 17.1, "Ge": 22.6, "Te": 40.2}}, "structure": {"cell": {"a": 14.558, "b": 14.305, "c": 10.176, "beta": 90.04}, "sites": [["Ga", "4c", 0.0408, 0, 0.1661], ["Ga", "4c", 0.0448, 0.4883, 0.6701], ["Ga", "4c", 0.1394, 0.7993, 0.9295], ["Ga", "4c", 0.2078, 0.4187, 0.3779], ["Ga", "4c", 0.2192, 0.1357, 0.3379], ["Ga", "4c", 0.2481, 0.369, 0.7487], ["Ge", "4c", 0.1373, 0.6525, 0.2547], ["Te", "2a", 0, 0.6949, 0], ["Te", "2b", 0, 0.6164, 0.5], ["Te", "4c", 0.059, 0.1705, 0.242], ["Te", "4c", 0.0864, 0.8756, 0.3406], ["Te", "4c", 0.0992, 0.4583, 0.1786], ["Te", "4c", 0.1184, 0.3335, 0.5691], ["Te", "4c", 0.1281, 0.9817, 0.9336], ["Te", "4c", 0.1704, 0.7841, 0.6714], ["Te", "4c", 0.1822, 0.5331, 0.8286], ["Te", "4c", 0.2085, 0.0791, 0.5864], ["Te", "4c", 0.2252, 0.2359, 0.923]], "relaxed_in": "r²SCAN+rVV10", "starting_structure": "a guess, made by putting other elements into another crystal's structure, and relaxing or resizing it with learned potentials"}, "ground_state": {"method": "r²SCAN+rVV10", "program": "our DFT code", "energy_above_hull_meV_per_atom": 6, "magnetic_order": "none"}, "notes_on_the_results": {"notes": ["The remaining notes are on the crystal's structure and ground state.", "The ground state's band edges weren't searched for again with spin–orbit coupling, so its gap with that may be too wide."]}, "run_times": {"this_property": ["Our DFT code, r²SCAN+rVV10 single point with Bader charges (34 atoms, 36 k-points): 53 s on 16 vCPUs (AMD EPYC)."]}}